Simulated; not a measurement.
{"formula": "Rb2Mg5As4", "space_group": "Cmcm", "property": "effective masses", "method": {"name": "r²SCAN+rVV10 without spin–orbit coupling or phonons, as the bare bands' conductivity masses, averaged over each edge's carriers at 300 K", "program": "The DFT code and BoltzTraP2 26.3.1", "known_error": "In our tests against HSE06 with spin–orbit coupling, r²SCAN's mean masses were 8% off for the electrons of 12 semiconductors and 13% off for the holes of nine, which were mostly too light."}, "notes": ["A carrier's mass is the harmonic mean over directions.", "The distance to the next band is the least at one k-point, among the states within 0.1 eV of the edge.", "Coordinates of k are in the reciprocal axes of the conventional cell.", "The remaining notes are on the crystal's structure and ground state.", "The gap in r²SCAN+rVV10 is typically 20 to 30% too narrow, by our tests."], "caution": "Some of these results are doubtful; see the notes after them.", "structure": {"cell": {"a": 12.218, "b": 7.332, "c": 12.309}, "sites": [["Rb", "8e", 0.2123, 0, 0], ["Mg", "4c", 0, 0.0061, 0.25], ["Mg", "8f", 0, 0.3588, 0.6093], ["Mg", "8g", 0.1441, 0.3741, 0.25], ["As", "8f", 0, 0.2726, 0.0964], ["As", "8g", 0.1567, 0.7452, 0.25]], "relaxed_in": "r²SCAN+rVV10", "starting_structure": "a guess, made by putting other elements into another crystal's structure, and relaxing or resizing it with learned potentials"}, "values": {"electron_mass_mₑ": 0.16, "electron_masses_by_direction_mₑ": {"along b": 0.14, "along c": 0.16, "along a": 0.17}, "electron_density_of_states_mass_mₑ": 0.15, "effective_density_of_conduction_states_at_300_K_per_cm3": 1.5e+18, "conduction_bottom_at": "Γ", "distance_to_the_next_conduction_band_eV": 0.68, "hole_mass_mₑ": 0.81, "hole_masses_by_direction_mₑ": {"along a": 0.61, "along c": 0.73, "along b": 1.5}, "hole_density_of_states_mass_mₑ": 2.9, "effective_density_of_valence_states_at_300_K_per_cm3": 1.2e+20, "valence_top_at": "near k = (0.33, 0, 0)", "distance_to_the_next_valence_band_eV": 0.0}, "ground_state": {"method": "r²SCAN+rVV10", "program": "dft", "energy_above_hull_meV_per_atom": 0, "magnetic_order": "none"}, "notes_on_the_results": {"notes": ["With spin–orbit coupling the valence top is at Γ, so the holes' masses may differ from these."]}, "run_times": {"this_property": ["r²SCAN+rVV10 single point with band energies, 6 runs (22 atoms, 16 k-points): from 16 s (bands at 26 k-points) to 69 s (bands at 320 k-points) on 16 vCPUs, summing to 4.7 min.", "r²SCAN+rVV10 single point with band energies (22 atoms, 16 k-points, bands at 1 k-point): 24 s on 4 vCPUs (Intel Xeon).", "BoltzTraP2, band interpolation and Boltzmann transport (22 atoms, 6 bands, 655 irreducible k-points): 10 s on 4 vCPUs (AMD EPYC).", "Together these used 77 vCPU-minutes."]}}